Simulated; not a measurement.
{"reaction": "RhCl3 + HI → RhCl2I + HCl", "what": "Protolysis in the gas: the I of HI takes the place of Cl on Rh, and that leaves with its H.", "about": "One reaction of two uncharged molecules in the gas. The first is a precursor for atomic layer or chemical vapour deposition, a fragment of one or the product of its earlier exchanges, and the other a co-reactant, etchant, by-product or radical that it may meet. Such reactions run where doses overlap, and are only analogues of those on a surface. The reaction was listed by rule, so the same pair may react faster in another way, and its molecules may never have been made. Each is taken as a monomer, though some, such as BH3 and many of Al's, dimerise. Formulas show which atoms are joined, and no multiple bonds.", "method": {"program": "PySCF 2.15.1, in Gaussian basis sets with density fitting. Elements beyond Kr have scalar-relativistic core potentials, and lighter ones no relativity.", "search": "The learned potential OrbMol-v2 searched each molecule's shapes, conformers and spins. It sought the path from random guesses with the bonds half made, and by drawing the free molecules together, and followed each saddle down on both sides. Isomers of one complex are taken to interconvert freely.", "structures": "The lowest few forms of each molecule and the lowest path's saddles were relaxed in ωB97X-D3(BJ), in def2-TZVP with def2-SVP on C and H. So were that path's intermediates, and the reactants' complex and the deepest one where the potential binds them by over 34 kJ/mol, in one whole spin. That functional also gave the harmonic vibrations (by finite differences), the dipoles, the Mayer bond orders and the Hirshfeld charges, whose free atoms are spherical, spin-restricted Hartree–Fock ones.", "energies": "Single points on those structures in def2-TZVPD, with no counterpoise correction. ωB97M-V is the main method, and each molecule has the spin that is lowest in it. Open shells are unrestricted, and so is a singlet saddle, pair's complex or molecule with a partly filled d shell, where ωB97X-D3(BJ) finds that lower. Those states were tested for stability only in that functional, from which the others start. The d⁰ molecules of Cr, Ru and Os were tested too, unless a doubt says otherwise, but are taken as open shells only where all four functionals prefer that by 8 kJ/mol or more, since exact exchange favours it. Other singlet molecules are restricted and untested. r²SCAN has no exact exchange, and usually puts barriers too low. Spin–orbit coupling is left out, but for the levels of free O, OH and halogen atoms, which are from separate first-order PBE0 runs in our DFT code.", "CCSD(T)": "On restricted Hartree–Fock orbitals with a frozen core, in def2-TZVPP, plus MP2's change on going to def2-QZVPP. It isn't extrapolated to a complete basis. Transition metals' outer s and p shells, and the d shells of Ga to Br and In to I, are correlated in these valence bases with no counterpoise correction, which overbinds their saddles and complexes (by up to 26 kJ/mol, or 39%, in a few tests in MP2).", "thermal_terms": "Ideal gases at 1 bar, of rigid rotors with unscaled harmonic vibrations, each in one conformer. The entropy of modes under about 100 cm⁻¹ is damped by Grimme's formula. All the methods share these terms.", "rates": "Transition-state theory from the free reactants over each saddle, with Eckart's tunnelling. That is in series with their meeting, as hard spheres 5 Å across, and with the products' parting, by detailed balance with such a meeting (or for a single product, with its falling apart at kT/h). They're forward rates, in the limit of high pressure, with any complex in a steady state. An error of 10 kJ/mol changes one eightfold at 300 °C. The shared entropies' error can be tenfold too, and isn't in the spread."}, "known_errors": ["Against measurements on small molecules, ωB97M-V missed three of our five marks. Its reaction enthalpies are off by 7 kJ/mol on average (8%) in 27 cases with no transition metal, which passed, and by 20 (24%) in 14 with one, which missed. Its 16 rates of abstraction are off threefold on average, which passed. Its 12 other rates are off twentyfold, and their changes between like cases by 106%, which missed. The worst are its only two of transition metals: Ti(NMe2)4 with NH3 is ten million times too slow, for no known reason, and Fe(CO)4 with H2, which changes spin, 20,000 times too fast. Its 20 activation energies are off by 7 kJ/mol (42%), which missed. In that order CCSD(T), which lacks that Ti case, is off by 6%, 16%, elevenfold, eightfold and 21%. Four more cases have no calculated rate. Nearly all the rates are of silanes and germanes, and none is of Mo, W, Ru, Rh or Ir, nor of an exchange between centres, a silylation, an addition to an oxo or a transfer of O.", "In 47 random cases with a rate, most of them small, a separate search from other random starts gave one over ten times higher in 1 (2%), by 300,000 times, and over ten times lower in 2.", "DFT refines only the potential's lowest saddle for a stage, unless that fails. "], "molecules": {"RhCl3": {"spin": "singlet", "other_spins_over_it_kJ_mol": {"triplet": {"ωB97M-V": 8.6, "PW6B95-D3(BJ)": -3.1, "PBE0-D3(BJ)": -10.5, "r²SCAN-D4": -22.6}, "quintet": {"ωB97M-V": 30.4, "PW6B95-D3(BJ)": 22.2, "PBE0-D3(BJ)": 11.1, "r²SCAN-D4": -10.9}}, "reacting_bonds": ["Rh–Cl 2.16 Å, order 1.09"], "charges_e": ["Rh +0.47"], "dipole_D": 2.44, "symmetry_number": 3}, "HI": {"spin": "singlet", "reacting_bonds": ["H–I 1.61 Å, order 0.99"], "dipole_D": 0.51, "symmetry_number": 1}, "RhCl2I": {"spin": "triplet", "other_spins_over_it_kJ_mol": {"singlet": {"ωB97M-V": 0.0, "PW6B95-D3(BJ)": 11.7, "PBE0-D3(BJ)": 18.6, "r²SCAN-D4": 29.1}}, "reacting_bonds": ["Rh–I 2.46 Å, order 1.20"], "charges_e": ["Rh +0.39"], "dipole_D": 0.24, "symmetry_number": 2}, "HCl": {"spin": "singlet", "reacting_bonds": ["H–Cl 1.28 Å, order 0.99"], "dipole_D": 1.26, "symmetry_number": 1}}, "reaction_enthalpy_at_298_K_kJ_mol": {"ωB97M-V": -49.1, "PW6B95-D3(BJ)": -66.8, "PBE0-D3(BJ)": -72.9, "r²SCAN-D4": -78.6, "range": "29.5 kJ/mol, 44% of their mean size", "signs": "agree"}, "of_which_zero_point_kJ_mol": 1.8, "reaction_entropy_at_298_K_J_mol_K": 10.5, "ωB97M-V_reaction_free_energy_at_1_bar_kJ_mol": {"100 °C": -53.0, "200 °C": -53.9, "300 °C": -54.9, "400 °C": -55.9}, "paths": [{"whole_spin": "singlet", "tries": 192, "path": "The lowest found. A lower one may exist.", "stages": [{"saddle_between": "the reactants' complex and the products' complex, by descents in DFT", "imaginary_mode_cm-1": "522i", "enthalpy_over_the_free_reactants_at_298_K_kJ_mol": {"ωB97M-V": -39.4, "PW6B95-D3(BJ)": -46.6, "PBE0-D3(BJ)": -52.9, "r²SCAN-D4": -51.8, "CCSD(T)": -51.3, "range": "13.5 kJ/mol, 28% of their mean size", "signs": "agree"}, "of_which_zero_point_kJ_mol": 1.8, "entropy_at_298_K_J_mol_K": -142.8, "parting": ["Rh–Cl 2.32 Å, order 0.75", "H–I 1.69 Å, order 0.78"], "forming": ["Rh–I 2.47 Å, order 0.95", "H–Cl 1.99 Å, order 0.17"], "charge_on_the_first_reactants_atoms_e": -0.34, "structure_Å": "Rh 0.00 0.00 0.00; Cl 0.17 -0.12 -2.18; Cl -0.05 2.24 0.12; Cl -0.06 -2.31 0.26; I 2.43 -0.27 0.34; H 1.87 -1.87 0.41"}], "lowest_complexes_found": [{"what": "the products' complex", "enthalpy_over_the_free_reactants_at_298_K_kJ_mol": {"ωB97M-V": -101.0, "PW6B95-D3(BJ)": -102.4, "PBE0-D3(BJ)": -104.2, "r²SCAN-D4": -98.4, "range": "5.8 kJ/mol, 6% of their mean size", "signs": "agree"}, "entropy_at_298_K_J_mol_K": -129.0, "parting": ["Rh–Cl 2.47 Å, order 0.44", "H–I 3.87 Å, order 0.00"], "forming": ["Rh–I 2.48 Å, order 1.16", "H–Cl 1.30 Å, order 0.91"], "charge_on_the_first_reactants_atoms_e": -0.06}, {"what": "the reactants' complex", "enthalpy_over_the_free_reactants_at_298_K_kJ_mol": {"ωB97M-V": -53.6, "PW6B95-D3(BJ)": -54.0, "PBE0-D3(BJ)": -56.6, "r²SCAN-D4": -54.0, "range": "3.0 kJ/mol, 5% of their mean size", "signs": "agree"}, "entropy_at_298_K_J_mol_K": -124.3, "parting": ["Rh–Cl 2.19 Å, order 1.05", "H–I 1.61 Å, order 0.96"], "forming": ["Rh–I 2.68 Å, order 0.55", "H–Cl 3.72 Å, order 0.00"], "charge_on_the_first_reactants_atoms_e": -0.25}]}, {"whole_spin": "triplet", "tries": 64, "path": "The lowest found. A lower one may exist.", "stages": [{"no_barrier": "On the potential the free reactants can fall together into the products' complex with no barrier. ωB97X-D3(BJ) single points at 20 places on that approach, from +5 to -98 kJ/mol over those molecules in their lowest spins, show none over 4 kJ/mol, though one between two of them wouldn't show, and that functional and basis tend to bind more than ωB97M-V does."}]}], "rates": {"whole_spin": "triplet", "no_saddle": "The methods enter only by the reaction's free energy, so their agreement says nothing of the rate's error.", "°C": [100, 200, 300, 400], "log10_rate_constant_cm3_per_molecule_and_s": {"hard spheres": [-9.6, -9.6, -9.5, -9.5]}, "ωB97M-V_log10_chance_per_collision": [0.0, 0.0, 0.0, 0.0], "ωB97M-V_limited_at_300_°C_by": "the reactants' meeting, so this is only a ceiling, and the need to line up can make the real rate far lower"}, "doubts": ["Some of these results are doubtful; see the notes after them."], "notes_on_the_results": {"doubts": ["RhCl3 is lower as a triplet in PW6B95-D3(BJ) (3 kJ/mol) and PBE0-D3(BJ) (10 kJ/mol) and r²SCAN-D4 (23 kJ/mol), but every method's values are for the singlet.", "RhCl3 is lower as a quintet in r²SCAN-D4 (11 kJ/mol), but every method's values are for the singlet.", "The rate is the triplet path's, which the reactants in their lowest spins can reach only by a change of spin. That crossing wasn't calculated, and can make it far slower."]}, "run_times": ["search over shapes, conformers and spins, with the learned potential OrbMol-v2, 4 runs (2 to 4 atoms): 7 to 26 s each on 4 vCPUs (AMD EPYC, Intel Xeon).", "ωB97X-D3(BJ) relaxations and vibrations, and single points in four functionals, in PySCF, 2 runs (4 atoms): 2,170 to 2,807 s each on 16 vCPUs (AMD EPYC, Intel Xeon).", "ωB97X-D3(BJ) relaxations and vibrations, and single points in four functionals, in PySCF, 2 runs (2 atoms): 8 to 11 s each on 4 vCPUs (AMD EPYC).", "search for a reaction's path, with the learned potential OrbMol-v2, 3 runs (6 atoms): 83 to 240 s each on 16 vCPUs (AMD EPYC, Intel Xeon).", "ωB97X-D3(BJ) saddle search and vibrations, and single points in four functionals, in PySCF (6 atoms): 666 s on 8 vCPUs (AMD EPYC).", "ωB97X-D3(BJ) relaxation of a complex, its vibrations, and single points in four functionals, in PySCF, 2 runs (6 atoms): 419 to 544 s each on 8 vCPUs (AMD EPYC, Intel Xeon).", "CCSD(T) in a triple-zeta basis, and MP2 in that and a quadruple-zeta one, in PySCF (6 atoms): 770 s on 16 vCPUs (AMD EPYC).", "ωB97X-D3(BJ) single points along a path, in PySCF (6 atoms): 1,598 s on 8 vCPUs (Intel Xeon).", "CCSD(T) in a triple-zeta basis, and MP2 in that and a quadruple-zeta one, in PySCF, 2 runs (4 atoms): 411 to 3,020 s each on 8 vCPUs (AMD EPYC, Intel Xeon).", "CCSD(T) in a triple-zeta basis, and MP2 in that and a quadruple-zeta one, in PySCF, 2 runs (2 atoms): 4 to 5 s each on 4 vCPUs (AMD EPYC)."]}